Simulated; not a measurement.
{"formula": "Rb6(PF6)F6", "space_group": "R-3", "property": "a calculation that gave no result", "of": {"calculation": "a fit to the energies of spin orders", "settings": {"transition": "Curie"}}, "method": {"name": "a fit to the energies of spin orders, for the crystal as relaxed in r²SCAN", "program": "The DFT code for the ground state"}, "notes": ["The remaining notes are on the crystal's structure and ground state.", "By the formula's charges, its anions' p bands have holes, which r²SCAN tends to spread too far. A real crystal would probably trap those, on single anions or between two, and so have a wider gap.", "r²SCAN can choose the wrong magnetic order, or give one to a crystal that really has none."], "caution": "The crystal's structure or ground state is in some doubt; see the notes after the results.", "structure": {"cell": {"a": 12.096, "c": 10.637}, "sites": [["Rb", "18f", 0.0249, 0.2287, 0.6528], ["P", "3a", 0, 0, 0], ["F", "18f", 0.0192, 0.2263, 0.3953], ["F", "18f", 0.0179, 0.1173, 0.9122]], "relaxed_in": "r²SCAN", "starting_structure": "a guess, made by putting other elements into a known structure and scaling its cell"}, "ground_state": {"method": "r²SCAN", "program": "dft", "energy_above_hull_meV_per_atom": 77, "magnetic_order": "ferromagnetic", "kind_of_order_is_decided_in_this_method": false}, "notes_on_the_results": {"notes": ["The calculation in r²SCAN gave no ordering temperature. The couplings were to be fitted to the energies of collinear orders. 13 runs were made, in cells of up to 38 atoms, of which 4 are left out, for moments that changed their sizes or directions. The k-meshes have 48 to 100 points. That leaves too few to fix the couplings, so there are no values. Spins that turn over or change size with their order don't follow a Heisenberg model.", "The remaining notes are on the crystal's structure and ground state.", "The magnetic order is undecided, since the lowest states are too close to rank with confidence."]}, "run_times": {"this_calculation": ["r²SCAN single point, 13 runs (spin-polarised): from 10 s (19 atoms, 100 k-points) to 3.5 min (38 atoms, 48 k-points) on 16 vCPUs (Intel Xeon), summing to 13 min."]}}